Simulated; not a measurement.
{"formula": "FrPtP", "space_group": "P2_1/c", "property": "electric field gradients and quadrupole couplings", "method": {"name": "r²SCAN+rVV10", "program": "dft", "known_error": "In our tests on 74 crystals, 83 quadrupole couplings of various elements lay typically 10% from the measured ones, and within 25% four times in five, though small ones can be far off."}, "notes": ["The gradients are for atoms at rest. Vzz is the tensor's principal value of largest size.", "Spin–orbit coupling is left out, which can move the gradients at and beside Pt. In our tests it moved some heavy elements' by next to nothing, and Bi's in Bi₂Se₃ by over half.", "We haven't compared a gradient at Fr with measurement, so the known error doesn't cover it.", "The remaining notes are on the crystal's structure and ground state.", "Nearly all the compounds of Fr from which the hull is built are copies of like elements' compounds, so a missing competing phase is likelier than usual."], "caution": "Some of these results are doubtful; see the notes after them.", "values": {"sites": {"Fr": {"Vzz_1e21_V_per_m2": -17.5, "asymmetry": 0.91, "Vzz_axis": "at 39° to its shortest bond (to Pt)"}, "Pt": {"Vzz_1e21_V_per_m2": null}, "P": {"Vzz_1e21_V_per_m2": -4.89, "asymmetry": 0.25}}}, "structure": {"cell": {"a": 7.477, "b": 6.768, "c": 7.482, "beta": 114.1}, "sites": [["Fr", "4e", 0.1484, 0.132, 0.3674], ["Pt", "4e", 0.4464, 0.6245, 0.3373], ["P", "4e", 0.345, 0.6466, 0.5912]], "relaxed_in": "r²SCAN+rVV10", "starting_structure": "a guess, made by putting other elements into another crystal's structure, with its cell estimated from like compounds, by learned potentials and a fit to DFT's volumes"}, "ground_state": {"method": "r²SCAN+rVV10", "program": "dft", "energy_above_hull_meV_per_atom": 0, "magnetic_order": "none"}, "notes_on_the_results": {"notes": ["In 10²¹ V/m², Vzz comes out as −26.9 (asymmetry 0.66) at Pt. That isn't given as a value, since it's what is left of large parts that cancel, on which our codes have disagreed.", "At P, a coarser mesh of k-points may change the gradient by up to a quarter, or by 0.04 × 10²¹ V/m² where it is small.", "Where the asymmetry is near 1, Vzz's sign and axis say little."]}, "run_times": {"this_property": ["r²SCAN+rVV10 single point with electric field gradients, 2 runs (12 atoms): 32 s (240 k-points) and 74 s (560 k-points) on 16 vCPUs (Intel Xeon)."]}}